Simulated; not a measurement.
{"formula": "Sr2(BO3)Br", "space_group": "P-3m1", "property": "effective masses", "method": {"name": "r²SCAN without spin–orbit coupling or phonons, as the bare bands' conductivity masses, averaged over each edge's carriers at 300 K", "program": "The DFT code and BoltzTraP2 26.3.1", "known_error": "In our tests against HSE06 with spin–orbit coupling, r²SCAN's mean masses were 8% off for the electrons of 12 semiconductors and 13% off for the holes of nine, which were mostly too light."}, "notes": ["A carrier's mass is the harmonic mean over directions.", "The distance to the next band is the least at one k-point, among the states within 0.1 eV of the edge.", "Values are capped at 50 mₑ. A heavier mass is only rough, and the interpolation's noise can make it far too light.", "The remaining notes are on the crystal's structure and ground state.", "The gap in r²SCAN is typically 20 to 30% too narrow, by our tests."], "values": {"electron_mass_mₑ": 0.5, "electron_masses_by_direction_mₑ": {"in the ab plane": 0.46, "along c": 0.64}, "electron_density_of_states_mass_mₑ": 0.5, "effective_density_of_conduction_states_at_300_K_per_cm3": 8.8e+18, "conduction_bottom_at": "Γ", "distance_to_the_next_conduction_band_eV": 1.52, "hole_mass_mₑ": 1.6, "hole_masses_by_direction_mₑ": {"in the ab plane": 1.1, "along c": "over 50"}, "hole_density_of_states_mass_mₑ": 2.6, "effective_density_of_valence_states_at_300_K_per_cm3": 1.1e+20, "valence_top_at": "Γ", "distance_to_the_next_valence_band_eV": 0.21}, "structure": {"cell": {"a": 5.305, "c": 10.413}, "sites": [["Sr", "2d", "1/3", "2/3", 0.0713], ["Sr", "2d", "1/3", "2/3", 0.7048], ["B", "2c", 0, 0, 0.1318], ["O", "6i", 0.1503, 0.8497, 0.8693], ["Br", "2d", "1/3", "2/3", 0.3864]], "relaxed_in": "r²SCAN", "starting_structure": "a guess, made by putting other elements into another crystal's structure, and relaxing or resizing it with learned potentials"}, "ground_state": {"method": "r²SCAN", "program": "dft", "energy_above_hull_meV_per_atom": 0, "magnetic_order": "none"}, "notes_on_the_results": {"notes": ["Holes, whose edge lies at Γ: 1.05 mₑ in the ab plane and over 100000 along c, with a harmonic mean of 1.58. Their density-of-states mass, with all bands and valleys, is 2.61 mₑ. At the edge's own wavevector, the next band lies 0.21 eV lower. Among the states within 0.1 eV of the edge, that vertical distance is no smaller."]}, "run_times": {"this_property": ["r²SCAN single point with band energies, 2 runs (14 atoms, 75 k-points): 6 s (bands at 1 k-point) and 25 s (bands at 31 k-points) on 4 vCPUs.", "r²SCAN single point with band energies, 4 runs (14 atoms, 75 k-points): from 5 s (bands at 77 k-points) to 21 s (bands at 320 k-points) on 16 vCPUs, summing to 52 s.", "BoltzTraP2, band interpolation and Boltzmann transport (14 atoms, 3 bands, 149 irreducible k-points): 2 s on 4 vCPUs (AMD EPYC).", "Together these used 16 vCPU-minutes."]}}